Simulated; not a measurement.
{"series": "Adsorption of SiH2I2 on α-Al₂O₃(0001)", "what_changes": "how the surface is ended", "about": "These values are gathered from the members' own records, and the series may have further members that aren't given here. A pair of members is compared in the methods that have both. The methods disagree on it if two put it in opposite orders, each by more than any stated margin, and it's otherwise too close to tell if one is within that margin. Signs are counted likewise. A percentage is null where the mean size is within the margin. Agreement between methods doesn't show that they're right.", "quantities": [{"quantity": "adsorption energy, in eV", "methods_and_checks": ["Plane-wave PAW DFT, with one adsorbate in a periodic slab's cell. A learned potential proposed the poses, r²SCAN+rVV10 relaxed the best, and the other functionals took its lowest structure, which they relaxed again on metals and left as it was elsewhere, so another form may be lower in them. Each value is for the lowest structure found in which the adsorbate stays whole, counted from the clean slab and the free adsorbate, and is negative for binding. A member that reacted in every start, or in effect in its lowest structure, is missing. Reactions weren't searched for and no barrier was calculated, so a member with no remark on a lower product may be only metastable too. Members can also differ in their cell, as each one's coverage shows, and unlike surfaces in their slab's thickness and in how fully they're ended."], "members": [{"member": "bare α-Al₂O₃(0001)", "note": "0.7 per nm²; Si bonded to the surface's O at 1.69 Å; the search also met a lower product of a reaction, at -5.33 eV in r²SCAN+rVV10; its class is unchecked against measurements", "r²SCAN+rVV10": -1.43, "rev-vdW-DF2": -1.27, "RPBE-D3": -1.36, "HSE06-D3": -1.67, "ωB97M-V": -1.3}, {"member": "fluorinated α-Al₂O₃(0001), with 15.3 bridging F per nm²", "note": "0.7 per nm²; no bond to the surface; its class is unchecked against measurements", "r²SCAN+rVV10": -0.34, "rev-vdW-DF2": -0.3, "RPBE-D3": -0.38, "HSE06-D3": -0.54, "ωB97M-V": -0.39}, {"member": "hydroxylated α-Al₂O₃(0001), with 15.3 bridging OH per nm²", "note": "0.7 per nm²; Si bonded to the surface's O at 1.75 Å, hydrogen-bonded; its class is unchecked against measurements", "r²SCAN+rVV10": -0.75, "rev-vdW-DF2": -0.65, "RPBE-D3": -0.7, "HSE06-D3": -1.02, "ωB97M-V": -0.73}], "agreement": {"margin": 0.05, "all methods": {"on_each_member's_sign": {"agree": 3, "disagree": 0}, "on_each_pair's_order": {"agree": 3, "disagree": 0}}, "rev-vdW-DF2 against r²SCAN+rVV10": {"on_each_member's_sign": {"agree": 3, "disagree": 0}, "on_each_pair's_order": {"agree": 3, "disagree": 0}, "mean_difference": 0.1, "mean_absolute_difference_as_percent_of_the_mean_size": 11.9, "mean_absolute_difference_in_changes_between_members_as_percent_of_their_mean_size": 11.0}, "RPBE-D3 against r²SCAN+rVV10": {"on_each_member's_sign": {"agree": 3, "disagree": 0}, "on_each_pair's_order": {"agree": 3, "disagree": 0}, "mean_difference": 0.0267, "mean_absolute_difference_as_percent_of_the_mean_size": 6.3, "mean_absolute_difference_in_changes_between_members_as_percent_of_their_mean_size": 10.1}, "HSE06-D3 against r²SCAN+rVV10": {"on_each_member's_sign": {"agree": 3, "disagree": 0}, "on_each_pair's_order": {"agree": 3, "disagree": 0}, "mean_difference": -0.237, "mean_absolute_difference_as_percent_of_the_mean_size": 28.2, "mean_absolute_difference_in_changes_between_members_as_percent_of_their_mean_size": 6.4}, "ωB97M-V against r²SCAN+rVV10": {"on_each_member's_sign": {"agree": 3, "disagree": 0}, "on_each_pair's_order": {"agree": 3, "disagree": 0}, "mean_difference": 0.0333, "mean_absolute_difference_as_percent_of_the_mean_size": 7.9, "mean_absolute_difference_in_changes_between_members_as_percent_of_their_mean_size": 16.5}}}]}